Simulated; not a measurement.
{"series": "Adsorption of single atoms on AlN(10-10), with one OH on each top Al and one H on each top N", "what_changes": "the element", "about": "These values are gathered from the members' own records, and the series may have further members that aren't given here. A pair of members is compared in the methods that have both. The methods disagree on it if two put it in opposite orders, each by more than any stated margin, and it's otherwise too close to tell if one is within that margin. Signs are counted likewise. A percentage is null where the mean size is within the margin. Agreement between methods doesn't show that they're right.", "quantities": [{"quantity": "adsorption energy, in eV", "methods_and_checks": ["Plane-wave PAW DFT, with one adsorbate in a periodic slab's cell. A learned potential proposed the poses, r²SCAN+rVV10 relaxed the best, and the other functionals took its lowest structure, which they relaxed again on metals and left as it was elsewhere, so another form may be lower in them. Each value is for the lowest structure found in which the adsorbate stays whole, counted from the clean slab and the free adsorbate, and is negative for binding. A member that reacted in every start, or in effect in its lowest structure, is missing. Reactions weren't searched for and no barrier was calculated, so a member with no remark on a lower product may be only metastable too. Members can also differ in their cell, as each one's coverage shows, and unlike surfaces in their slab's thickness and in how fully they're ended."], "members": [{"member": "H", "note": "1.1 per nm²; no bond to the surface; counted from a metastable form of the clean slab; its class is unchecked against measurements", "r²SCAN+rVV10": -0.12, "rev-vdW-DF2": -0.11, "RPBE-D3": -0.08, "HSE06-D3": -0.05, "ωB97M-V": 0.02}, {"member": "N", "note": "1.1 per nm²; N bonded to the surface's N at 1.39 Å, with 3 Al–N bonds of the slab opened, reaching below the outermost atoms; counted from a metastable form of the clean slab; its class is unchecked against measurements", "r²SCAN+rVV10": -1.73, "rev-vdW-DF2": -2.1, "RPBE-D3": -1.88, "HSE06-D3": -1.77, "ωB97M-V": -1.66}, {"member": "F", "note": "1.1 per nm²; F bonded to the surface's Al at 1.75 Å, hydrogen-bonded, with 1 Al–N bond of the slab opened; counted from a metastable form of the clean slab; its class is unchecked against measurements", "r²SCAN+rVV10": -2.2, "rev-vdW-DF2": -2.28, "RPBE-D3": -1.81, "HSE06-D3": -1.75, "ωB97M-V": -1.83}, {"member": "Cl", "note": "1.1 per nm²; Cl partly bonded to the surface's O at 2.38 Å, hydrogen-bonded; counted from a metastable form of the clean slab; its class is unchecked against measurements", "r²SCAN+rVV10": -0.85, "rev-vdW-DF2": -0.9, "RPBE-D3": -0.78, "HSE06-D3": -0.72, "ωB97M-V": -0.52}], "agreement": {"margin": 0.05, "all methods": {"on_each_member's_sign": {"agree": 3, "disagree": 0, "too_close_to_tell": 1}, "on_each_pair's_order": {"agree": 5, "disagree": 1}}, "rev-vdW-DF2 against r²SCAN+rVV10": {"on_each_member's_sign": {"agree": 4, "disagree": 0}, "on_each_pair's_order": {"agree": 6, "disagree": 0}, "mean_difference": -0.122, "mean_absolute_difference_as_percent_of_the_mean_size": 10.4, "mean_absolute_difference_in_changes_between_members_as_percent_of_their_mean_size": 16.4}, "RPBE-D3 against r²SCAN+rVV10": {"on_each_member's_sign": {"agree": 4, "disagree": 0}, "on_each_pair's_order": {"agree": 5, "disagree": 1}, "mean_difference": 0.0875, "mean_absolute_difference_as_percent_of_the_mean_size": 13.3, "mean_absolute_difference_in_changes_between_members_as_percent_of_their_mean_size": 23.2}, "HSE06-D3 against r²SCAN+rVV10": {"on_each_member's_sign": {"agree": 3, "disagree": 0, "too_close_to_tell": 1}, "on_each_pair's_order": {"agree": 5, "disagree": 0, "too_close_to_tell": 1}, "mean_difference": 0.153, "mean_absolute_difference_as_percent_of_the_mean_size": 14.1, "mean_absolute_difference_in_changes_between_members_as_percent_of_their_mean_size": 21.5}, "ωB97M-V against r²SCAN+rVV10": {"on_each_member's_sign": {"agree": 3, "disagree": 0, "too_close_to_tell": 1}, "on_each_pair's_order": {"agree": 6, "disagree": 0}, "mean_difference": 0.228, "mean_absolute_difference_as_percent_of_the_mean_size": 18.6, "mean_absolute_difference_in_changes_between_members_as_percent_of_their_mean_size": 15.3}}}]}